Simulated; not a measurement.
{"series": "Mg clusters on W(110), with half a layer of O in threefold hollows (2×1)", "what_changes": "the number of atoms", "about": "These values are gathered from the members' own records, and the series may have further members that aren't given here. A pair of members is compared in the methods that have both. The methods disagree on it if two put it in opposite orders, each by more than any stated margin, and it's otherwise too close to tell if one is within that margin. Signs are counted likewise. A percentage is null where the mean size is within the margin. Agreement between methods doesn't show that they're right.", "quantities": [{"quantity": "energy per atom over the bulk metal, in eV", "methods_and_checks": ["Slab DFT in our DFT code, on the lowest flat and heaped clusters that a search with learned potentials and DFT found. Each semilocal method relaxed those, and any hybrid's or VASP's values are single points. A positive binding is a gain. One that breaks or much stretches a bond of the slab counts as reacted, and is used only where no other was found, or where most clusters react. A cluster is heaped if an atom sits on top of others, or stands over 1.2 Å above one and clearly further from the slab, so an upright one counts. Any other is called flat, and can be tilted, puckered or even three-dimensional. Either may be a saddle. This method missed our own marks against measurements. In r²SCAN+rVV10, dimers' binding on metals had a median error of 47% (0.09 eV; always guessing the measured median gives 34%), too strong in 6 of 14, with the right sign in 10 of 11 changes over 0.1 eV. Lone atoms' binding, nearly all on metals, had a median error of 26% (0.53 eV; always guessing the measured median gives 15%), too strong in 21 of 26, with the right sign in 48 of 62 changes over 0.1 eV. Whether the flat cluster of six is the lower gave the observed wetting in 50 of 59 pairs, and wrongly said 'wets' in 9 and 'does not wet' in 0, while guessing that metals alone are wetted gets 50. No nitride, silica or passivated face was among these. The search can miss a form's lowest cluster, and the slab, its mesh or a sheet's cell can be too small. A search of twice the effort from another seed, on 25 random pairs whose surface mostly stays intact, ended over 0.1 eV lower for 8 of 129 structures and as much higher for 1 (by at most 1.2 eV, or 11% of that one's binding against free atoms). It found 6 forms that the first hadn't, and missed 3. With a denser mesh (and a metal one layer thicker) or a wider sheet, the binding per atom of 12 clusters of four against free atoms moved by at most 0.09 eV (2%). Heaped less flat moved by at most 0.11 eV (10% of its mean size), but for one case whose new search missed the lowest heap, by 2.0 eV."], "members": [{"member": "2 atoms", "note": "The surface reacts, and a lower structure may well have been missed.", "r²SCAN+rVV10": -0.35, "RPBE": -0.12, "PBEsol": -0.25}, {"member": "3 atoms", "note": "The surface reacts, and a lower structure may well have been missed.", "r²SCAN+rVV10": -0.58, "RPBE": -0.4, "PBEsol": -0.44}], "agreement": {"margin": 0.04, "all methods": {"on_each_member's_sign": {"agree": 2, "disagree": 0}, "on_each_pair's_order": {"agree": 1, "disagree": 0}}, "RPBE against r²SCAN+rVV10": {"on_each_member's_sign": {"agree": 2, "disagree": 0}, "on_each_pair's_order": {"agree": 1, "disagree": 0}, "mean_difference": 0.205, "mean_absolute_difference_as_percent_of_the_mean_size": 44.1, "mean_absolute_difference_in_changes_between_members_as_percent_of_their_mean_size": 21.7}, "PBEsol against r²SCAN+rVV10": {"on_each_member's_sign": {"agree": 2, "disagree": 0}, "on_each_pair's_order": {"agree": 1, "disagree": 0}, "mean_difference": 0.12, "mean_absolute_difference_as_percent_of_the_mean_size": 25.8, "mean_absolute_difference_in_changes_between_members_as_percent_of_their_mean_size": 17.4}}}]}